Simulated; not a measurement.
{"reaction": "SiF4 + SiH2 → SiH2FSiF3", "what": "Insertion in the gas: SiH2 inserts into the Si–F bond.", "about": "One reaction of two uncharged molecules in the gas. The first is a precursor for atomic layer or chemical vapour deposition, a fragment of one or the product of its earlier exchanges, and the other a co-reactant, etchant, by-product or radical that it may meet. Such reactions run where doses overlap, and are only analogues of those on a surface. The reaction was listed by rule, so the same pair may react faster in another way, and its molecules may never have been made. Each is taken as a monomer, though some, such as BH3 and many of Al's, dimerise. Formulas show which atoms are joined, and no multiple bonds.", "method": {"program": "PySCF 2.15.1, in Gaussian basis sets with density fitting. Elements beyond Kr have scalar-relativistic core potentials, and lighter ones no relativity.", "search": "The learned potential OrbMol-v2 searched each molecule's shapes, conformers and spins. It sought the path from random guesses with the bonds half made, and by drawing the free molecules together, and followed each saddle down on both sides. Isomers of one complex are taken to interconvert freely.", "structures": "The lowest few forms of each molecule and the lowest path's saddles were relaxed in ωB97X-D3(BJ), in def2-TZVP with def2-SVP on C and H. So were that path's intermediates, and the reactants' complex and the deepest one where the potential binds them by over 34 kJ/mol, in one whole spin. That functional also gave the harmonic vibrations (by finite differences), the dipoles, the Mayer bond orders and the Hirshfeld charges, whose free atoms are spherical, spin-restricted Hartree–Fock ones.", "energies": "Single points on those structures in def2-TZVPD, with no counterpoise correction. ωB97M-V is the main method, and each molecule has the spin that is lowest in it. Open shells are unrestricted, and so is a singlet saddle, pair's complex or molecule with a partly filled d shell, where ωB97X-D3(BJ) finds that lower. Those states were tested for stability only in that functional, from which the others start. The d⁰ molecules of Cr, Ru and Os were tested too, unless a doubt says otherwise, but are taken as open shells only where all four functionals prefer that by 8 kJ/mol or more, since exact exchange favours it. Other singlet molecules are restricted and untested. r²SCAN has no exact exchange, and usually puts barriers too low. Spin–orbit coupling is left out, but for the levels of free O, OH and halogen atoms, which are from separate first-order PBE0 runs in our DFT code.", "CCSD(T)": "On restricted Hartree–Fock orbitals with a frozen core, in def2-TZVPP, plus MP2's change on going to def2-QZVPP. It isn't extrapolated to a complete basis. Transition metals' outer s and p shells, and the d shells of Ga to Br and In to I, are correlated in these valence bases with no counterpoise correction, which overbinds their saddles and complexes (by up to 26 kJ/mol, or 39%, in a few tests in MP2).", "thermal_terms": "Ideal gases at 1 bar, of rigid rotors with unscaled harmonic vibrations, each in one conformer. The entropy of modes under about 100 cm⁻¹ is damped by Grimme's formula. All the methods share these terms.", "rates": "Transition-state theory from the free reactants over each saddle, with Eckart's tunnelling. That is in series with their meeting, as hard spheres 5 Å across, and with the products' parting, by detailed balance with such a meeting (or for a single product, with its falling apart at kT/h). They're forward rates, in the limit of high pressure, with any complex in a steady state. An error of 10 kJ/mol changes one eightfold at 300 °C. The shared entropies' error can be tenfold too, and isn't in the spread."}, "known_errors": ["Against measurements on small molecules, ωB97M-V missed three of our five marks. Its reaction enthalpies are off by 7 kJ/mol on average (8%) in 27 cases with no transition metal, which passed, and by 20 (24%) in 14 with one, which missed. Its 16 rates of abstraction are off threefold on average, which passed. Its 12 other rates are off twentyfold, and their changes between like cases by 106%, which missed. The worst are its only two of transition metals: Ti(NMe2)4 with NH3 is ten million times too slow, for no known reason, and Fe(CO)4 with H2, which changes spin, 20,000 times too fast. Its 20 activation energies are off by 7 kJ/mol (42%), which missed. In that order CCSD(T), which lacks that Ti case, is off by 6%, 16%, elevenfold, eightfold and 21%. Four more cases have no calculated rate. Nearly all the rates are of silanes and germanes, and none is of Mo, W, Ru, Rh or Ir, nor of an exchange between centres, a silylation, an addition to an oxo or a transfer of O.", "In 47 random cases with a rate, most of them small, a separate search from other random starts gave one over ten times higher in 1 (2%), by 300,000 times, and over ten times lower in 2.", "DFT refines only the potential's lowest saddle for a stage, unless that fails. "], "molecules": {"SiF4": {"spin": "singlet", "reacting_bonds": ["Si–F 1.57 Å, order 1.20"], "charges_e": ["Si +0.69"], "dipole_D": 0.0, "symmetry_number": 12}, "SiH2": {"spin": "singlet", "dipole_D": 0.27, "symmetry_number": 2}, "SiH2FSiF3": {"spin": "singlet", "reacting_bonds": ["Si–Si 2.33 Å, order 0.92", "Si–F 1.61 Å, order 1.08"], "charges_e": ["Si +0.50", "Si +0.37"], "dipole_D": 1.84, "symmetry_number": 1}}, "the_parted_bond_in_the_product": "Si–F 3.22 Å, order 0.00", "reaction_enthalpy_at_298_K_kJ_mol": {"ωB97M-V": -178.0, "PW6B95-D3(BJ)": -191.8, "PBE0-D3(BJ)": -203.5, "r²SCAN-D4": -204.7, "CCSD(T)": -176.0, "range": "28.7 kJ/mol, 15% of their mean size", "signs": "agree"}, "of_which_zero_point_kJ_mol": 15.1, "reaction_entropy_at_298_K_J_mol_K": -127.0, "ωB97M-V_reaction_free_energy_at_1_bar_kJ_mol": {"100 °C": -130.0, "200 °C": -116.6, "300 °C": -103.2, "400 °C": -89.9}, "paths": [{"whole_spin": "singlet", "tries": 192, "path": "The lowest found. A lower one may exist.", "stages": [{"saddle_between": "the reactants' complex and the product, by descents in DFT", "imaginary_mode_cm-1": "154i", "enthalpy_over_the_free_reactants_at_298_K_kJ_mol": {"ωB97M-V": 10.5, "PW6B95-D3(BJ)": 2.3, "PBE0-D3(BJ)": -0.9, "r²SCAN-D4": -6.8, "CCSD(T)": 26.6, "range": "33.4 kJ/mol, 355% of their mean size", "signs": "differ"}, "of_which_zero_point_kJ_mol": 8.0, "entropy_at_298_K_J_mol_K": -136.3, "parting": ["Si–F 1.67 Å, order 0.86"], "forming": ["Si–Si 2.58 Å, order 0.51", "Si–F 2.14 Å, order 0.28"], "charge_on_the_first_reactants_atoms_e": -0.1, "structure_Å": "F 0.00 0.00 0.00; Si -0.63 -1.34 0.57; F -2.21 -0.79 0.60; F -0.26 -2.38 -0.55; F 0.10 -1.47 1.97; Si -2.66 -2.74 1.35; H -3.46 -2.29 2.54; H -3.76 -3.06 0.39"}]}], "rates": {"°C": [100, 200, 300, 400], "log10_rate_constant_cm3_per_molecule_and_s": {"ωB97M-V": [-15.0, -14.5, -14.2, -13.9], "PW6B95-D3(BJ)": [-13.9, -13.6, -13.4, -13.2], "PBE0-D3(BJ)": [-13.4, -13.3, -13.1, -13.0], "r²SCAN-D4": [-12.6, -12.6, -12.6, -12.5], "CCSD(T)": [-17.3, -16.3, -15.6, -15.1], "range": [4.7, 3.7, 3.0, 2.6]}, "ωB97M-V_log10_chance_per_collision": [-5.7, -5.2, -4.9, -4.7], "ωB97M-V_limited_at_300_°C_by": "a saddle", "ωB97M-V_tunnelling_factor_at_the_highest_saddle": [1.0, 1.0, 1.0, 1.0]}, "doubts": ["A single product has to lose its energy in collisions, so at a reactor's low pressure the rate can be far lower, or the product may fall apart in another way."], "run_times": ["search over shapes, conformers and spins, with the learned potential OrbMol-v2, 3 runs (3 to 8 atoms): 13 to 18 s each on 4 vCPUs (AMD EPYC, Intel Xeon).", "ωB97X-D3(BJ) relaxations and vibrations, and single points in four functionals, in PySCF, 2 runs (5 to 8 atoms): 58 to 115 s each on 8 vCPUs (AMD EPYC).", "ωB97X-D3(BJ) relaxations and vibrations, and single points in four functionals, in PySCF (3 atoms): 13 s on 4 vCPUs (AMD EPYC).", "search for a reaction's path, with the learned potential OrbMol-v2, 2 runs (8 atoms): 63 to 141 s each on 16 vCPUs (Intel Xeon).", "ωB97X-D3(BJ) saddle search and vibrations, and single points in four functionals, in PySCF (8 atoms): 637 s on 8 vCPUs (Intel Xeon).", "CCSD(T) in a triple-zeta basis, and MP2 in that and a quadruple-zeta one, in PySCF, 3 runs (5 to 8 atoms): 86 to 492 s each on 8 vCPUs (AMD EPYC, Intel Xeon).", "CCSD(T) in a triple-zeta basis, and MP2 in that and a quadruple-zeta one, in PySCF (3 atoms): 7 s on 4 vCPUs (AMD EPYC)."]}